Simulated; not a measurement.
{"formula": "CsRb2TiF7", "space_group": "P4/mbm", "property": "band gap", "method": {"name": "HSE06, without phonons or spin–orbit coupling, but for the values that name the coupling", "program": "dft", "known_error": "We have no test on such crystals, and in our tests on other compounds of early transition metals HSE06 was usually wider than the measured gap, mostly an edge of absorption, by 0.4 to 1.0 eV."}, "structure": {"cell": {"a": 8.208, "c": 5.976}, "sites": [["Cs", "2a", 0, 0, 0], ["Rb", "4h", 0.1911, 0.6911, 0.5], ["Ti", "2d", 0, 0.5, 0], ["F", "2b", 0, 0, 0.5], ["F", "4g", 0.1608, 0.6608, 0], ["F", "8k", 0.388, 0.888, 0.2259]], "relaxed_in": "r²SCAN", "starting_structure": "a guess, made by putting other elements into another crystal's structure, and relaxing or resizing it with learned potentials"}, "values": {"band_gap_eV": 5.02, "gap_type": "direct", "valence_top_at": "Γ", "conduction_bottom_at": "Γ", "least_direct_gap_eV": 5.02, "band_gap_with_spin_orbit_eV": 5.01}, "ground_state": {"method": "r²SCAN", "program": "dft", "energy_above_hull_meV_per_atom": 0, "band_gap_eV": 3.45, "magnetic_order": "none"}, "notes_on_the_results": {"notes": ["The gap with spin–orbit coupling is HSE06's, less the 0.01 eV that the coupling takes from the gap in r²SCAN on this structure."]}, "run_times": {"this_property": ["HSE06 single point (22 atoms, 16 k-points): 21 s on 16 vCPUs (Intel Xeon).", "r²SCAN+SOC single point with band energies (22 atoms, 24 k-points, with a search for the band edges over many further k-points): 24 s on 16 vCPUs (Intel Xeon).", "Together these used 12 vCPU-minutes.", "Of these, the runs added for a study of the band edges with spin–orbit coupling (methods run: r²SCAN+SOC) used 6.4 vCPU-minutes.", "A calculation may also rest on runs that weren't added for it."]}}